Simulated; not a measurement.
{"material": "R-3 CaSnO₃(10-14) on F-43m SiGe(110)", "family": "junctions of semiconductors and insulators", "design": {"substrate": "SiGe", "film": "CaSnO3 R-3", "fit": 1}, "method": "One abrupt interface between two stoichiometric slabs in vacuum, at 0 K, with the film strained to the substrate. Indices are on the axes of each space group's standard setting. Each crystal was relaxed beforehand in r²SCAN+rVV10 in VASP. The learned potential PET-MAD ranked its faces and endings, and with D3 chose the arrangement, and but for magnetic metals and some other magnets set the film's thinning and inner displacements and each slab's far face, which DFT holds as they are. r²SCAN+rVV10 in our DFT code (PAW, 480 eV, dipole correction) relaxed up to 6 Å on each side of the interface, and the same atoms of each slab alone, for up to three pairs of endings. The values are those of the pair with the highest work of separation less the cost of its two cuts, which is the potential's less what the bare slabs gain in DFT. Band edges are those of the unstrained bulk crystals in HSE06, plus any spin–orbit shift from r²SCAN in VASP, lined up by the atoms' potentials in each slab's middle, and followed to the interface along any field there.", "check_against_measurements": {"summary": "The valence offsets were compared with published measurements on 103 pairs, whatever face was measured, and the conduction offsets on 40, many of them derived from measured gaps. They were 0.91 and 0.93 eV off (root mean square). Half of the valence offsets were within 0.38 eV, but 19 missed by over 1 eV, and the worst by 3.9 eV. Sorted afterwards, those with a face that is said to be made neutral by a partly filled plane, or with a warning of a field, did no better than predicting no change, and those with a gap of over 6 eV were about 1.2 eV off. The work and the dipole are unchecked. About a fifth of the library was added after this comparison: most of its magnets, ordered alloys and semimetals, every crystal of over 24 atoms, and those with Pr, Nd or a noble gas.", "properties": {"valence offset": {"bar": "missed, with a mean error in a change of 0.92 eV, against a bar of 0.35 and 1.76 for predicting no change", "least_change_taken_as_resolved": "0.95 eV"}, "conduction offset": {"bar": "missed, with a mean error in a change of 0.70 eV, against a bar of 0.35 and 1.42 for predicting no change", "least_change_taken_as_resolved": "0.95 eV"}}}, "known_limit": "Our DFT code often warns that a k-mesh, which is shifted off Γ, lacks the crystal's symmetry. For 107 bulk crystals with that warning, the HSE06 gaps were within 0.1 eV of VASP's. Its effect on the slabs is untested.", "warnings": ["Nothing tests how far the two crystals would react in time, or whether this interface could be grown. Other faces, endings or oxygen contents can give very different values."], "caution": "Some of these results are doubtful; see the notes after them.", "substrate": {"formula": "SiGe", "space_group": "F-43m", "lattice_lengths_A": [5.53, 5.53, 5.53], "face": "(110)", "cells_in_the_ending": 1, "outer_planes_before_relaxing": "SiGe, SiGe at 2.0 Å", "on_the_relaxed_bare_face": "each element's outermost atom lies at a depth of 0.0 Å for Ge and 0.8 Å for Si", "hse06_gap_eV": 1.01, "r2scan_rvv10_gap_without_spin_orbit_coupling_eV": 0.72, "spin_orbit_coupling_included": true, "bare_ionisation_energy_eV": 5.16, "bare_electron_affinity_eV": 4.15}, "film": {"formula": "CaSnO3", "space_group": "R-3", "lattice_lengths_A": [5.504, 5.504, 15.254], "face": "(10-14)", "cells_in_the_ending": 1, "outer_planes_before_relaxing": "O, SnO₂ at 0.8 Å, Ca at 1.1 Å, CaSn at 1.5 Å", "on_the_relaxed_bare_face": "each element's outermost atom lies at a depth of 0.0 Å for O, 1.0 Å for Sn and 1.1 Å for Ca", "note": "The lattice lengths are the unstrained crystal's, and the bare levels the strained film's.", "hse06_gap_eV": 4.8, "r2scan_rvv10_gap_without_spin_orbit_coupling_eV": 3.74, "spin_orbit_coupling_included": true, "bare_ionisation_energy_eV": 8.01, "bare_electron_affinity_eV": 3.21}, "fit": "1 cell of CaSnO₃(10-14) on 2 of SiGe(110), with [1-210] along [001], in 43.3 Å² and 122 atoms; the film is strained by +0.5% and −3.9% in the plane and +1.6% along its normal", "values": {"valence_offset_eV": -3.68, "conduction_offset_eV": 0.11, "work_of_separation_J_per_m2": 2.09, "shortest_distance_across_A": 1.67, "interface_dipole_eV": -0.83, "alignment": "between types I and II, as the two conduction edges are nearly level"}, "standard_errors": {}, "definitions": {"valence_offset_eV": "The film's valence edge less the substrate's.", "conduction_offset_eV": "The film's conduction edge less the substrate's.", "work_of_separation_J_per_m2": "The energy to part the interface into two relaxed slabs, with the film still strained.", "shortest_distance_across_A": "The shortest distance between an atom of the substrate and one of the film.", "interface_dipole_eV": "How far joining raises the film's levels against the substrate's, from where a common vacuum level puts them."}, "search": ["the learned potential PET-MAD, with D3's dispersion, relaxed 32 placings, and has a work of separation of 2.10 J/m² for this one", "SiGe ends, before relaxing and in one cell of its face, in SiGe, SiGe at 2.0 Å", "CaSnO₃ ends, before relaxing and in one cell of its face, in O, SnO₂ at 0.8 Å, Ca at 1.1 Å, CaSn at 1.5 Å", "the far face of SiGe, away from the interface, is capped with hydrogen, which the count of atoms includes"], "other_endings": [], "bonding": "shortest distance across 1.67 Å (O–Si, the film's atom first); contacts within 1.17 times their covalent radii and 0.7 Å of both atoms' shortest: O–Si 4.6 per nm² at 1.67–1.69 Å, Sn–Ge 2.3 per nm² at 2.80 Å, Ca–Ge 4.6 per nm² at 3.01–3.33 Å", "structure": {"cell_A": [[0.0, 5.53, 0.0], [-7.821, 0.0, 0.0], [0.0, 0.0, 60.48]], "symbols": "Ge Si Ge Si Ge Si Ge Si Ge Si Ge Si Ge Si Ge Si Ge Si Ge Si Ge Si Ge Si H H Ge Si Ge Si Ge Si Ge Si Ge Si Ge Si Ge Si Ge Si Ge Si Ge Si Ge Si Ge Si H H O O O Sn Ca Ca Sn O O O O O O Sn Ca Ca Sn O O O O O O Sn Ca Ca Sn O O O O O O Sn Ca Ca Sn O O O O O O Sn Ca Ca Sn O O O O O O Sn Ca Ca Sn O O O O O O Sn Ca Ca Sn O O O", "substrate_atoms": 52, "positions_from_the_learned_potential_A": [[-1.95, 2.75, 9.13], [-7.81, 1.4, 9.12], [-3.9, 0.0, 11.05], [-1.95, 4.15, 11.05], [-1.95, 2.77, 13.01], [-3.91, 1.38, 13.01], [-3.91, 0.0, 14.96], [-1.96, 4.15, 14.96], [-1.96, 2.77, 16.92], [-3.91, 1.38, 16.92], [-3.91, 5.53, 18.87], [-1.96, 4.15, 18.87], [-1.96, 2.77, 20.83], [-3.91, 1.38, 20.83], [-3.91, 0.0, 22.78], [-1.96, 4.15, 22.78], [-1.96, 2.77, 24.74], [-3.91, 1.38, 24.74], [-3.9, 0.03, 26.72], [-1.98, 4.12, 26.72], [-1.99, 2.77, 28.7], [-3.93, 1.32, 28.76], [-3.99, 0.03, 30.79], [-1.94, 4.32, 30.56], [-1.95, 3.64, 7.88], [-7.81, 0.52, 7.91], [-5.86, 2.75, 9.13], [-3.9, 1.4, 9.12], [-7.81, 0.0, 11.05], [-5.86, 4.15, 11.05], [-5.86, 2.77, 13.01], [-7.82, 1.38, 13.01], [0.0, 0.0, 14.96], [-5.87, 4.15, 14.96], [-5.87, 2.77, 16.92], [0.0, 1.38, 16.92], [0.0, 5.53, 18.87], [-5.87, 4.15, 18.87], [-5.87, 2.77, 20.83], [0.0, 1.38, 20.83], [0.0, 0.0, 22.78], [-5.87, 4.15, 22.78], [-5.87, 2.77, 24.74], [0.0, 1.38, 24.74], [-0.01, 5.5, 26.67], [-5.84, 4.16, 26.69], [-5.85, 2.75, 28.61], [-0.0, 1.43, 28.56], [-7.73, 0.09, 30.47], [-5.85, 4.06, 30.61], [-5.86, 3.64, 7.88], [-3.9, 0.52, 7.91], [-6.69, 3.03, 52.6], [-1.48, 4.34, 52.04], [-5.59, 0.16, 51.98], [-7.37, 4.68, 51.64], [-3.62, 4.73, 51.48], [-1.68, 2.18, 51.27], [-5.96, 1.95, 51.08], [-7.77, 0.94, 50.7], [-4.0, 2.58, 50.87], [-6.85, 3.57, 49.99], [-2.81, 0.33, 49.7], [-5.58, 1.28, 49.08], [-1.89, 2.96, 49.03], [-3.71, 1.96, 48.77], [-7.76, 1.95, 48.49], [-6.07, 4.75, 48.24], [-2.31, 4.73, 48.06], [-4.13, 3.73, 47.82], [-0.44, 5.41, 47.7], [-3.24, 0.83, 47.09], [-7.03, 3.09, 46.68], [-2.02, 4.05, 46.05], [-6.13, 0.19, 45.98], [-0.14, 4.73, 45.72], [-4.19, 4.72, 45.5], [-2.5, 1.97, 45.24], [-6.56, 1.96, 45.03], [-0.56, 0.97, 44.77], [-4.68, 2.65, 44.7], [-7.49, 3.6, 44.06], [-3.45, 0.33, 43.65], [-6.26, 1.28, 43.02], [-2.56, 2.95, 42.95], [-4.38, 1.96, 42.69], [-0.61, 1.95, 42.48], [-6.75, 4.74, 42.22], [-2.98, 4.73, 42.0], [-4.81, 3.74, 41.74], [-1.1, 5.41, 41.67], [-3.91, 0.83, 41.04], [-7.7, 3.09, 40.63], [-2.68, 4.05, 40.0], [-6.8, 0.19, 39.92], [-0.8, 4.73, 39.67], [-4.86, 4.72, 39.45], [-3.17, 1.97, 39.19], [-7.22, 1.96, 38.98], [-1.23, 0.97, 38.72], [-5.35, 2.65, 38.65], [-0.33, 3.6, 38.01], [-4.12, 0.33, 37.6], [-6.92, 1.32, 36.95], [-3.2, 2.93, 36.92], [-5.02, 1.97, 36.64], [-1.25, 1.96, 36.3], [-7.35, 4.77, 36.31], [-3.62, 4.72, 36.02], [-5.46, 3.76, 35.73], [-1.69, 5.28, 35.77], [-4.51, 0.89, 34.96], [-0.35, 3.03, 34.32], [-3.33, 3.99, 34.09], [-7.45, 0.2, 33.95], [-1.44, 4.68, 33.78], [-5.52, 4.76, 33.6], [-3.78, 2.09, 32.98], [-0.17, 1.79, 32.66], [-1.98, 0.91, 33.04], [-5.9, 3.16, 32.02], [-1.62, 3.48, 31.99]], "relaxed_positions_A": [[-1.95, 2.75, 9.13], [-7.81, 1.4, 9.12], [-3.9, 0.0, 11.05], [-1.95, 4.15, 11.05], [-1.95, 2.77, 13.01], [-3.91, 1.38, 13.01], [-3.91, 0.0, 14.96], [-1.96, 4.15, 14.96], [-1.96, 2.77, 16.92], [-3.91, 1.38, 16.92], [-3.91, 5.53, 18.87], [-1.96, 4.15, 18.87], [-1.96, 2.77, 20.83], [-3.91, 1.38, 20.83], [-3.91, 0.0, 22.78], [-1.96, 4.15, 22.78], [-1.96, 2.77, 24.74], [-3.91, 1.38, 24.74], [-3.89, 0.03, 26.71], [-1.97, 4.13, 26.71], [-1.96, 2.78, 28.7], [-3.92, 1.34, 28.73], [-3.98, 0.04, 30.76], [-1.93, 4.31, 30.59], [-1.95, 3.64, 7.88], [-7.81, 0.52, 7.91], [-5.86, 2.75, 9.13], [-3.9, 1.4, 9.12], [-7.81, 0.0, 11.05], [-5.86, 4.15, 11.05], [-5.86, 2.77, 13.01], [-7.82, 1.38, 13.01], [0.0, 0.0, 14.96], [-5.87, 4.15, 14.96], [-5.87, 2.77, 16.92], [0.0, 1.38, 16.92], [0.0, 5.53, 18.87], [-5.87, 4.15, 18.87], [-5.87, 2.77, 20.83], [0.0, 1.38, 20.83], [0.0, 0.0, 22.78], [-5.87, 4.15, 22.78], [-5.87, 2.77, 24.74], [0.0, 1.38, 24.74], [-0.01, 5.5, 26.67], [-5.84, 4.17, 26.69], [-5.85, 2.76, 28.61], [0.02, 1.42, 28.56], [-7.71, 0.05, 30.48], [-5.8, 4.05, 30.62], [-5.86, 3.64, 7.88], [-3.9, 0.52, 7.91], [-6.72, 3.02, 52.62], [-1.52, 4.32, 52.06], [-5.62, 0.15, 52.0], [-7.41, 4.66, 51.66], [-3.66, 4.72, 51.5], [-1.72, 2.17, 51.29], [-5.99, 1.94, 51.1], [-7.8, 0.93, 50.72], [-4.03, 2.57, 50.89], [-6.88, 3.56, 50.01], [-2.84, 0.32, 49.72], [-5.61, 1.27, 49.1], [-1.93, 2.95, 49.05], [-3.74, 1.94, 48.79], [-7.8, 1.94, 48.51], [-6.1, 4.74, 48.26], [-2.34, 4.72, 48.08], [-4.16, 3.72, 47.84], [-0.47, 5.4, 47.72], [-3.27, 0.82, 47.11], [-7.06, 3.08, 46.7], [-2.05, 4.03, 46.07], [-6.16, 0.18, 46.0], [-0.17, 4.72, 45.74], [-4.22, 4.71, 45.52], [-2.53, 1.96, 45.26], [-6.59, 1.95, 45.05], [-0.59, 0.96, 44.79], [-4.71, 2.63, 44.72], [-7.52, 3.59, 44.08], [-3.49, 0.31, 43.67], [-6.29, 1.27, 43.04], [-2.59, 2.94, 42.97], [-4.41, 1.95, 42.71], [-0.65, 1.94, 42.5], [-6.78, 4.73, 42.24], [-3.01, 4.72, 42.02], [-4.84, 3.72, 41.76], [-1.13, 5.4, 41.69], [-3.94, 0.82, 41.06], [-7.73, 3.08, 40.65], [-2.72, 4.03, 40.02], [-6.83, 0.18, 39.94], [-0.84, 4.72, 39.69], [-4.89, 4.71, 39.47], [-3.2, 1.96, 39.21], [-7.26, 1.95, 39.0], [-1.26, 0.96, 38.74], [-5.38, 2.63, 38.67], [-0.37, 3.59, 38.03], [-4.15, 0.31, 37.62], [-6.94, 1.31, 36.98], [-3.23, 2.92, 36.96], [-5.05, 1.96, 36.65], [-1.29, 1.94, 36.3], [-7.38, 4.75, 36.29], [-3.64, 4.71, 36.05], [-5.48, 3.76, 35.77], [-1.71, 5.26, 35.8], [-4.51, 0.88, 34.99], [-0.38, 3.0, 34.37], [-3.35, 3.96, 34.14], [-7.47, 0.14, 33.98], [-1.47, 4.64, 33.8], [-5.51, 4.77, 33.61], [-3.77, 2.11, 32.94], [-0.18, 1.75, 32.69], [-1.99, 0.88, 33.07], [-5.8, 3.16, 32.03], [-1.69, 3.45, 32.03]], "largest_force_eV_per_A": 0.06}, "notes_on_the_results": {"warnings": ["Alone, the slab of SiGe has states deep in its gap, as a face that isn't fully reconstructed does. Its bare levels, the dipole and the work may therefore be far from a real surface's, and so may the line-up where the crystals hardly bond."]}, "run_times": ["structure search with the learned potential PET-MAD and D3 (122 atoms): 249 s on 16 vCPUs (AMD EPYC).", "r²SCAN+rVV10 potentials and edges of a bulk crystal in our DFT code, 2 runs (2 to 10 atoms): 3 to 6 s each on 16 vCPUs (AMD EPYC).", "HSE06 band edges of a bulk crystal in our DFT code, 2 runs (2 to 10 atoms): 4 to 25 s each on 16 vCPUs (AMD EPYC, Intel Xeon).", "r²SCAN+rVV10 relaxation of a slab in our DFT code, 3 runs (52 to 122 atoms): 58 to 388 s each on 16 vCPUs (AMD EPYC).", "r²SCAN+rVV10 single point of a slab in our DFT code, 3 runs (52 to 122 atoms): 27 to 288 s each on 16 vCPUs (AMD EPYC, Intel Xeon)."]}